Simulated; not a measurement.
{"material": "R-3m Ge₄As₂Te₇(0001) on Pnma LaAsTe(100)", "family": "junctions of semiconductors and insulators", "design": {"substrate": "LaAsTe", "film": "Ge4As2Te7", "fit": 1}, "method": "One abrupt interface between two stoichiometric slabs in vacuum, at 0 K, with the film strained to the substrate. Indices are on the axes of each space group's standard setting. Each crystal was relaxed beforehand in r²SCAN+rVV10 in VASP. The learned potential PET-MAD ranked its faces and endings, and with D3 chose the arrangement, and but for magnetic metals and some other magnets set the film's thinning and inner displacements and each slab's far face, which DFT holds as they are. r²SCAN+rVV10 in our DFT code (PAW, 480 eV, dipole correction) relaxed up to 6 Å on each side of the interface, and the same atoms of each slab alone, for up to three pairs of endings. The values are those of the pair with the highest work of separation less the cost of its two cuts, which is the potential's less what the bare slabs gain in DFT. Band edges are those of the unstrained bulk crystals in HSE06, plus any spin–orbit shift, lined up by the atoms' potentials in each slab's middle, and followed to the interface along any field there. The spin–orbit shifts of LaAsTe and Ge₄As₂Te₇ are HSE06's own, on that build. They're how far the whole zone's edges move, against the mean potential, when the coupling is turned on.", "check_against_measurements": {"summary": "The valence offsets were compared with published measurements on 103 pairs, whatever face was measured, and the conduction offsets on 40, many of them derived from measured gaps. They were 0.91 and 0.93 eV off (root mean square). Half of the valence offsets were within 0.38 eV, but 19 missed by over 1 eV, and the worst by 3.9 eV. Sorted afterwards, those with a face that is said to be made neutral by a partly filled plane, or with a warning of a field, did no better than predicting no change, and those with a gap of over 6 eV were about 1.2 eV off. The work and the dipole are unchecked. About a fifth of the library was added after this comparison: most of its magnets, ordered alloys and semimetals, every crystal of over 24 atoms, and those with Pr, Nd or a noble gas.", "properties": {"valence offset": {"bar": "missed, with a mean error in a change of 0.92 eV, against a bar of 0.35 and 1.76 for predicting no change", "least_change_taken_as_resolved": "0.95 eV"}, "conduction offset": {"bar": "missed, with a mean error in a change of 0.70 eV, against a bar of 0.35 and 1.42 for predicting no change", "least_change_taken_as_resolved": "0.95 eV"}}}, "known_limit": "Our DFT code often warns that a k-mesh, which is shifted off Γ, lacks the crystal's symmetry. For 107 bulk crystals with that warning, the HSE06 gaps were within 0.1 eV of VASP's. Its effect on the slabs is untested.", "warnings": ["Nothing tests how far the two crystals would react in time, or whether this interface could be grown. Other faces, endings or oxygen contents can give very different values."], "caution": "Some of these results are doubtful; see the notes after them.", "substrate": {"formula": "LaAsTe", "space_group": "Pnma", "lattice_lengths_A": [7.898, 4.183, 10.36], "face": "(100)", "cells_in_the_ending": 1, "outer_planes_before_relaxing": "La, AsTe at 1.5 Å, AsTe at 2.9 Å", "on_the_relaxed_bare_face": "each element's outermost atom lies at a depth of 0.0 Å for La, 0.9 Å for Te and 1.1 Å for As", "hse06_gap_eV": 0.4, "r2scan_rvv10_gap_without_spin_orbit_coupling_eV": 0.27, "spin_orbit_coupling_included": true, "bare_ionisation_energy_eV": 2.58, "bare_electron_affinity_eV": 2.18}, "film": {"formula": "Ge4As2Te7", "space_group": "R-3m", "lattice_lengths_A": [4.142, 4.142, 70.963], "face": "(0001)", "cells_in_the_ending": 1, "outer_planes_before_relaxing": "Te, As at 1.5 Å", "on_the_relaxed_bare_face": "each element's outermost atom lies at a depth of 0.0 Å for Te, 1.6 Å for As and 5.1 Å for Ge", "note": "The lattice lengths are the unstrained crystal's, and the bare levels the strained film's.", "hse06_gap_eV": 0.12, "r2scan_rvv10_gap_without_spin_orbit_coupling_eV": 0.11, "spin_orbit_coupling_included": true, "bare_ionisation_energy_eV": 4.41, "bare_electron_affinity_eV": 4.29}, "fit": "6 cells of Ge₄As₂Te₇(0001) on 2 of LaAsTe(100), with [1-210] along [010], in 86.7 Å² and 150 atoms; the film is strained by +1.0% and −3.7% in the plane and +1.8% along its normal", "values": {"valence_offset_eV": -0.32, "conduction_offset_eV": -0.6, "work_of_separation_J_per_m2": 0.59, "shortest_distance_across_A": 3.33, "interface_dipole_eV": 1.51, "alignment": "a broken gap (type III), with the lower conduction edge in Ge₄As₂Te₇ and the higher valence edge in LaAsTe"}, "standard_errors": {"valence_offset_eV": 0.2, "conduction_offset_eV": 0.2, "interface_dipole_eV": 0.2}, "definitions": {"valence_offset_eV": "The film's valence edge less the substrate's.", "conduction_offset_eV": "The film's conduction edge less the substrate's.", "work_of_separation_J_per_m2": "The energy to part the interface into two relaxed slabs, with the film still strained.", "shortest_distance_across_A": "The shortest distance between an atom of the substrate and one of the film.", "interface_dipole_eV": "How far joining raises the film's levels against the substrate's, from where a common vacuum level puts them.", "standard_errors": "Rough allowances for tied endings, a field in a slab, charge in r²SCAN's bands or a semimetal's gap on the k-mesh. They aren't statistical, and leave out the method's own error."}, "search": ["the learned potential PET-MAD, with D3's dispersion, relaxed 32 placings, and has a work of separation of 0.69 J/m² for this one", "LaAsTe ends, before relaxing and in one cell of its face, in La, AsTe at 1.5 Å, AsTe at 2.9 Å", "Ge₄As₂Te₇ ends, before relaxing and in one cell of its face, in Te, As at 1.5 Å"], "other_endings": [], "bonding": "shortest distance across 3.33 Å (Te–La, the film's atom first); contacts within 1.17 times their covalent radii and 0.7 Å of both atoms' shortest: Te–La 6.9 per nm² at 3.33–3.52 Å", "structure": {"cell_A": [[4.183, 0.0, 0.0], [0.0, 20.72, 0.0], [0.0, 0.0, 60.48]], "symbols": "La Te As As Te La La Te As As Te La La Te As As Te La La Te As As Te La La Te As As Te La La Te As As Te La La Te As As Te La La Te As As Te La La Te As As Te La La Te As As Te La La Te As As Te La La Te As As Te La Te As Te Ge Te Ge Te Ge Te Ge Te As Te Te As Te Ge Te Ge Te Ge Te Ge Te As Te Te As Te Ge Te Ge Te Ge Te Ge Te As Te Te As Te Ge Te Ge Te Ge Te Ge Te As Te Te As Te Ge Te Ge Te Ge Te Ge Te As Te Te As Te Ge Te Ge Te Ge Te Ge Te As Te", "substrate_atoms": 72, "positions_from_the_learned_potential_A": [[1.04, 6.82, 6.82], [3.13, 8.96, 7.62], [3.13, 4.86, 7.91], [1.04, 5.61, 9.34], [1.05, 1.61, 9.32], [1.03, 8.92, 10.31], [3.14, 3.51, 10.73], [3.13, 6.81, 11.71], [3.12, 0.43, 11.81], [1.05, 9.96, 13.18], [1.05, 3.62, 13.21], [1.05, 6.79, 14.25], [3.14, 1.61, 14.67], [3.14, 8.8, 15.7], [3.14, 4.78, 15.74], [1.05, 5.58, 17.13], [1.05, 1.56, 17.16], [1.05, 8.75, 18.2], [3.14, 3.57, 18.62], [3.14, 6.74, 19.65], [3.14, 0.4, 19.68], [1.05, 9.96, 21.08], [1.05, 3.62, 21.11], [1.05, 6.79, 22.15], [3.14, 1.61, 22.57], [3.14, 8.8, 23.6], [3.14, 4.78, 23.63], [1.02, 5.61, 25.0], [1.04, 1.59, 25.05], [1.05, 8.73, 26.04], [3.12, 3.65, 26.45], [3.14, 6.75, 27.35], [3.13, 0.48, 27.68], [1.04, 9.85, 28.81], [1.03, 3.92, 28.9], [3.11, 1.99, 30.23], [1.04, 17.18, 6.82], [3.13, 19.32, 7.62], [3.13, 15.22, 7.91], [1.04, 15.97, 9.34], [1.05, 11.97, 9.32], [1.03, 19.28, 10.31], [3.14, 13.87, 10.73], [3.13, 17.17, 11.71], [3.12, 10.79, 11.81], [1.05, 20.32, 13.18], [1.05, 13.98, 13.21], [1.05, 17.15, 14.25], [3.14, 11.97, 14.67], [3.14, 19.16, 15.7], [3.14, 15.14, 15.74], [1.05, 15.94, 17.13], [1.05, 11.92, 17.16], [1.05, 19.11, 18.2], [3.14, 13.93, 18.62], [3.14, 17.1, 19.65], [3.14, 10.76, 19.68], [1.05, 20.32, 21.08], [1.05, 13.98, 21.11], [1.05, 17.15, 22.15], [3.14, 11.97, 22.57], [3.14, 19.16, 23.6], [3.14, 15.14, 23.63], [1.04, 15.97, 25.02], [1.05, 12.01, 25.07], [1.05, 19.11, 26.2], [3.14, 14.03, 26.59], [3.14, 17.13, 27.54], [3.14, 10.73, 27.5], [1.04, 20.47, 29.04], [1.06, 13.92, 29.13], [3.17, 11.77, 30.25], [3.1, 20.36, 53.66], [2.93, 1.97, 52.1], [1.0, 0.87, 50.22], [2.95, 20.51, 48.53], [3.13, 2.09, 46.71], [0.86, 0.95, 44.96], [3.13, 20.51, 43.17], [2.95, 2.1, 41.37], [1.04, 0.95, 39.64], [0.86, 3.25, 37.81], [3.1, 2.16, 36.12], [0.85, 1.03, 34.3], [1.0, 3.24, 32.64], [1.01, 3.09, 53.66], [0.84, 5.42, 52.1], [3.1, 4.33, 50.22], [0.86, 3.25, 48.53], [1.04, 5.54, 46.71], [2.95, 4.4, 44.96], [1.04, 3.24, 43.17], [0.86, 5.55, 41.37], [3.13, 4.4, 39.64], [2.95, 6.71, 37.81], [0.99, 5.63, 35.95], [2.99, 4.59, 34.22], [3.12, 6.83, 32.62], [3.1, 6.55, 53.66], [2.93, 8.87, 52.1], [1.0, 7.78, 50.22], [2.95, 6.7, 48.53], [3.13, 8.99, 46.71], [0.86, 7.85, 44.96], [3.13, 6.7, 43.17], [2.95, 9.0, 41.37], [1.04, 7.85, 39.64], [0.86, 10.16, 37.81], [3.11, 9.06, 36.09], [0.87, 7.91, 34.21], [1.13, 10.41, 32.58], [1.01, 10.0, 53.66], [0.84, 12.33, 52.1], [3.1, 11.23, 50.22], [0.86, 10.15, 48.53], [1.04, 12.45, 46.71], [2.95, 11.31, 44.96], [1.04, 10.15, 43.17], [0.86, 12.46, 41.37], [3.13, 11.31, 39.64], [2.95, 13.61, 37.81], [1.02, 12.54, 36.12], [2.87, 11.55, 34.3], [3.05, 13.88, 32.77], [3.1, 13.45, 53.66], [2.93, 15.78, 52.1], [1.0, 14.69, 50.22], [2.95, 13.61, 48.53], [3.13, 15.9, 46.71], [0.86, 14.76, 44.96], [3.13, 13.6, 43.17], [2.95, 15.91, 41.37], [1.04, 14.76, 39.64], [0.86, 17.07, 37.81], [3.08, 15.99, 36.11], [0.86, 15.0, 34.26], [0.99, 17.18, 32.59], [1.01, 16.91, 53.66], [0.84, 19.23, 52.1], [3.1, 18.14, 50.22], [0.86, 17.06, 48.53], [1.04, 19.35, 46.71], [2.95, 18.21, 44.96], [1.04, 17.06, 43.17], [0.86, 19.36, 41.37], [3.13, 18.21, 39.64], [2.95, 20.52, 37.81], [1.01, 19.39, 36.13], [2.89, 18.22, 34.24], [3.1, 20.6, 32.74]], "relaxed_positions_A": [[1.04, 6.82, 6.82], [3.13, 8.96, 7.62], [3.13, 4.86, 7.91], [1.04, 5.61, 9.34], [1.05, 1.61, 9.32], [1.03, 8.92, 10.31], [3.14, 3.51, 10.73], [3.13, 6.81, 11.71], [3.12, 0.43, 11.81], [1.05, 9.96, 13.18], [1.05, 3.62, 13.21], [1.05, 6.79, 14.25], [3.14, 1.61, 14.67], [3.14, 8.8, 15.7], [3.14, 4.78, 15.74], [1.05, 5.58, 17.13], [1.05, 1.56, 17.16], [1.05, 8.75, 18.2], [3.14, 3.57, 18.62], [3.14, 6.74, 19.65], [3.14, 0.4, 19.68], [1.05, 9.96, 21.08], [1.05, 3.62, 21.11], [1.05, 6.79, 22.15], [3.14, 1.61, 22.57], [3.14, 8.8, 23.6], [3.14, 4.78, 23.63], [1.04, 5.59, 25.05], [1.04, 1.54, 25.07], [1.05, 8.67, 26.02], [3.12, 3.6, 26.45], [3.14, 6.7, 27.34], [3.12, 0.46, 27.61], [1.05, 9.85, 28.81], [1.01, 3.89, 28.93], [3.07, 1.94, 30.19], [1.04, 17.18, 6.82], [3.13, 19.32, 7.62], [3.13, 15.22, 7.91], [1.04, 15.97, 9.34], [1.05, 11.97, 9.32], [1.03, 19.28, 10.31], [3.14, 13.87, 10.73], [3.13, 17.17, 11.71], [3.12, 10.79, 11.81], [1.05, 20.32, 13.18], [1.05, 13.98, 13.21], [1.05, 17.15, 14.25], [3.14, 11.97, 14.67], [3.14, 19.16, 15.7], [3.14, 15.14, 15.74], [1.05, 15.94, 17.13], [1.05, 11.92, 17.16], [1.05, 19.11, 18.2], [3.14, 13.93, 18.62], [3.14, 17.1, 19.65], [3.14, 10.76, 19.68], [1.05, 20.32, 21.08], [1.05, 13.98, 21.11], [1.05, 17.15, 22.15], [3.14, 11.97, 22.57], [3.14, 19.16, 23.6], [3.14, 15.14, 23.63], [1.06, 15.95, 25.07], [1.05, 11.94, 25.1], [1.04, 19.07, 26.14], [3.15, 13.98, 26.57], [3.13, 17.08, 27.44], [3.14, 10.72, 27.42], [1.03, 20.41, 29.03], [1.07, 13.93, 29.15], [3.16, 11.78, 30.18], [3.13, 20.34, 53.72], [2.97, 1.94, 52.16], [1.04, 0.85, 50.28], [2.99, 20.49, 48.59], [3.16, 2.06, 46.77], [0.9, 0.92, 45.02], [3.17, 20.49, 43.23], [2.99, 2.07, 41.44], [1.08, 0.92, 39.7], [0.9, 3.23, 37.87], [3.14, 2.14, 36.17], [0.82, 1.06, 34.3], [0.88, 3.18, 32.63], [1.04, 3.07, 53.72], [0.88, 5.39, 52.16], [3.13, 4.3, 50.28], [0.89, 3.22, 48.59], [1.07, 5.52, 46.77], [2.99, 4.38, 45.02], [1.08, 3.22, 43.23], [0.9, 5.53, 41.44], [3.17, 4.38, 39.7], [2.99, 6.68, 37.87], [1.04, 5.6, 36.03], [3.06, 4.58, 34.3], [3.17, 6.78, 32.72], [3.13, 6.52, 53.72], [2.97, 8.85, 52.16], [1.04, 7.76, 50.28], [2.99, 6.68, 48.59], [3.16, 8.97, 46.77], [0.9, 7.83, 45.02], [3.17, 6.67, 43.23], [2.99, 8.98, 41.44], [1.08, 7.83, 39.7], [0.9, 10.14, 37.87], [3.17, 9.01, 36.16], [0.88, 7.89, 34.3], [1.17, 10.41, 32.57], [1.04, 9.98, 53.72], [0.88, 12.3, 52.16], [3.13, 11.21, 50.28], [0.89, 10.13, 48.59], [1.07, 12.42, 46.77], [2.99, 11.28, 45.02], [1.08, 10.13, 43.23], [0.9, 12.43, 41.44], [3.17, 11.28, 39.7], [2.99, 13.59, 37.87], [1.05, 12.5, 36.17], [2.88, 11.55, 34.31], [3.06, 13.85, 32.8], [3.13, 13.43, 53.72], [2.97, 15.76, 52.16], [1.04, 14.66, 50.28], [2.99, 13.58, 48.59], [3.16, 15.88, 46.77], [0.9, 14.74, 45.02], [3.17, 13.58, 43.23], [2.99, 15.89, 41.44], [1.08, 14.74, 39.7], [0.9, 17.04, 37.87], [3.1, 15.94, 36.18], [0.86, 14.96, 34.32], [1.01, 17.16, 32.71], [1.04, 16.88, 53.72], [0.88, 19.21, 52.16], [3.13, 18.12, 50.28], [0.89, 17.04, 48.59], [1.07, 19.33, 46.77], [2.99, 18.19, 45.02], [1.08, 17.03, 43.23], [0.9, 19.34, 41.44], [3.17, 18.19, 39.7], [2.99, 20.5, 37.87], [1.04, 19.36, 36.2], [2.88, 18.24, 34.34], [3.13, 20.55, 32.78]], "largest_force_eV_per_A": 0.06}, "notes_on_the_results": {"warnings": ["Alone, the slab of LaAsTe has states deep in its gap, as a face that isn't fully reconstructed does. Its bare levels, the dipole and the work may therefore be far from a real surface's, and so may the line-up where the crystals hardly bond.", "Spin–orbit coupling may close or invert Ge₄As₂Te₇'s gap, so its edges may be out by a few tenths of an eV.", "In r²SCAN's narrower gaps the two crystals' bands overlap, so charge that passes between them may make the offsets too small.", "The comparison with measurements had no search of the whole zone, and took every spin–orbit shift from r²SCAN, so it doesn't test how the edges of LaAsTe and Ge₄As₂Te₇ are found here."]}, "run_times": ["structure search with the learned potential PET-MAD and D3 (150 atoms): 185 s on 16 vCPUs (AMD EPYC).", "r²SCAN+rVV10 potentials and edges of a bulk crystal in our DFT code, 2 runs (12 to 13 atoms): 8 to 10 s each on 16 vCPUs (AMD EPYC, Intel Xeon).", "HSE06 band edges of a bulk crystal in our DFT code, 2 runs (12 to 13 atoms): 24 to 43 s each on 16 vCPUs (AMD EPYC).", "r²SCAN+rVV10 relaxation of a slab in our DFT code, 4 runs (72 to 150 atoms): 258 to 4,045 s each on 16 vCPUs (Intel Xeon).", "r²SCAN+rVV10 single point of a slab in our DFT code, 3 runs (72 to 150 atoms): 134 to 763 s each on 16 vCPUs (Intel Xeon).", "HSE06 band edges of LaAsTe, at listed points and over the zone, in our DFT code (12 atoms): 36 s on 16 vCPUs (AMD EPYC).", "HSE06 band edges of LaAsTe over the zone, without and with spin–orbit coupling, each started from r²SCAN, in our DFT code (12 atoms): 912 s on 16 vCPUs (Intel Xeon).", "HSE06 band edges of Ge₄As₂Te₇, at listed points and over the zone, in our DFT code (13 atoms): 103 s on 16 vCPUs (AMD EPYC).", "HSE06 band edges of Ge₄As₂Te₇ over the zone, without and with spin–orbit coupling, each started from r²SCAN, in our DFT code (13 atoms): 436 s on 16 vCPUs (Intel Xeon)."]}